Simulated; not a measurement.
{"material": "amorphous Si₉₄Y₆ oxynitride with 9% N", "family": "silicate, aluminate and oxynitride glasses", "design": {"Al": 0, "Mg": 0, "Sr": 0, "La": 0, "Y": 6, "Sc": 0, "Ta": 0, "Ti": 0, "nitrogen": 9}, "nominal_atomic_percent": {"Si": 32.58, "Y": 2.08, "O": 59.46, "N": 5.88}, "method": "One small cell of this glass, which a learned potential quenched from the melt. r²SCAN in the DFT code relaxed the atoms without spin, in a cell whose volume the potential had set, and HSE06 was run on the result. A gap lies between a cell's highest filled and lowest empty levels at Γ, so tail and defect states count. The formation energy is from the elements' crystals and O₂ and N₂ molecules, with no correction. The quench is many orders of magnitude faster than any real melt's, and the glass has no hydrogen or pores, so a deposited film may be denser or lighter. This composition may crystallise, unmix or lose nitrogen when it is really melted.", "check_against_measurements": "None of these values has been checked against measurements.", "atoms_in_the_cell": {"N": 4, "O": 47, "Si": 25, "Y": 2}, "shows_crystalline_order": false, "formation_energy_ev_per_atom": -2.787, "r2scan_gap_ev": 4.794, "hse06_gap_ev": 5.788, "relaxation": {"converged": true, "steps": 6, "energy_change_ev": -0.089, "largest_force_left_ev_per_angstrom": 0.041}, "structure_from_the_learned_potential": {"cubic_cell_side_angstrom": 10.389, "positions_angstrom": {"N": [[4.134, 9.402, 9.959], [1.303, 1.555, 3.57], [1.897, 1.925, 6.411], [9.745, 8.11, 6.88]], "O": [[4.809, 2.455, 6.033], [7.733, 9.21, 8.245], [9.318, 0.288, 9.838], [3.891, 0.825, 7.886], [5.736, 9.622, 4.325], [0.426, 7.638, 0.091], [6.923, 2.878, 4.466], [6.57, 7.909, 0.021], [1.026, 5.92, 1.93], [5.416, 9.344, 1.859], [3.48, 3.623, 7.86], [5.284, 3.428, 0.681], [1.936, 5.756, 7.911], [4.834, 8.77, 7.321], [0.997, 1.666, 8.931], [7.507, 3.515, 1.85], [7.766, 8.909, 2.688], [2.297, 9.013, 8.011], [3.043, 10.311, 2.045], [4.552, 6.119, 7.6], [3.353, 5.168, 1.13], [10.066, 0.485, 6.868], [9.871, 10.366, 2.304], [6.908, 1.044, 2.638], [1.327, 9.719, 5.329], [2.826, 7.91, 1.425], [9.231, 9.574, 4.703], [4.661, 4.534, 3.225], [3.402, 2.559, 2.113], [1.467, 10.055, 0.112], [5.632, 4.935, 5.36], [3.374, 0.685, 4.383], [6.681, 0.111, 10.22], [9.17, 2.307, 3.305], [3.119, 5.058, 5.61], [4.706, 7.159, 5.196], [10.176, 7.886, 2.799], [6.717, 5.42, 0.068], [0.363, 1.923, 1.053], [6.927, 7.259, 6.763], [7.749, 3.28, 9.587], [3.274, 6.546, 3.434], [9.623, 2.934, 7.538], [7.095, 3.605, 6.989], [7.609, 1.305, 8.044], [8.741, 6.51, 1.113], [8.453, 6.8, 8.878]], "Si": [[7.574, 2.459, 3.075], [10.334, 1.495, 2.572], [3.554, 2.199, 7.067], [0.409, 0.862, 10.197], [7.868, 0.145, 9.11], [3.251, 5.143, 7.258], [5.714, 9.261, 0.243], [9.274, 9.154, 3.16], [3.759, 9.607, 8.245], [6.08, 3.444, 5.721], [0.452, 1.819, 7.414], [7.648, 6.706, 10.31], [5.293, 7.309, 6.747], [8.044, 2.849, 8.031], [6.519, 9.9, 2.978], [10.183, 9.481, 6.014], [2.591, 6.349, 1.943], [4.209, 3.938, 1.79], [8.223, 7.834, 7.588], [2.816, 9.391, 0.674], [6.834, 3.864, 0.415], [4.291, 5.542, 4.548], [1.834, 0.884, 5.068], [10.265, 6.987, 1.432], [2.844, 1.3, 2.892]], "Y": [[3.903, 8.788, 3.815], [0.902, 7.48, 8.44]]}}, "structure_relaxed_by_dft": {"cubic_cell_side_angstrom": 10.389, "positions_angstrom": {"N": [[4.138, 9.4, 9.952], [1.289, 1.542, 3.556], [1.897, 1.917, 6.415], [9.736, 8.117, 6.867]], "O": [[4.807, 2.456, 6.014], [7.715, 9.192, 8.247], [9.332, 0.271, 9.832], [3.898, 0.811, 7.859], [5.734, 9.641, 4.313], [0.435, 7.651, 0.09], [6.911, 2.869, 4.456], [6.593, 7.915, 0.002], [1.022, 5.944, 1.94], [5.435, 9.344, 1.847], [3.491, 3.6, 7.87], [5.276, 3.454, 0.684], [1.904, 5.694, 7.891], [4.836, 8.756, 7.334], [1.009, 1.622, 8.918], [7.505, 3.52, 1.839], [7.76, 8.91, 2.7], [2.292, 8.993, 8.007], [3.07, 10.318, 2.055], [4.515, 6.122, 7.606], [3.34, 5.178, 1.152], [10.062, 0.512, 6.829], [9.849, 0.002, 2.289], [6.919, 1.047, 2.634], [1.321, 9.715, 5.322], [2.821, 7.921, 1.449], [9.213, 9.622, 4.698], [4.669, 4.521, 3.241], [3.411, 2.569, 2.137], [1.484, 10.057, 0.127], [5.646, 4.952, 5.385], [3.355, 0.693, 4.387], [6.689, 0.109, 10.206], [9.169, 2.331, 3.307], [3.13, 5.027, 5.609], [4.712, 7.158, 5.207], [10.189, 7.917, 2.799], [6.727, 5.431, 0.065], [0.36, 1.931, 1.038], [6.918, 7.231, 6.796], [7.723, 3.271, 9.581], [3.269, 6.542, 3.451], [9.628, 2.94, 7.579], [7.088, 3.589, 6.99], [7.615, 1.288, 8.029], [8.75, 6.534, 1.123], [8.489, 6.806, 8.877]], "Si": [[7.575, 2.469, 3.067], [10.321, 1.519, 2.558], [3.563, 2.196, 7.058], [0.416, 0.849, 10.2], [7.884, 0.128, 9.098], [3.235, 5.119, 7.261], [5.727, 9.258, 0.229], [9.271, 9.174, 3.157], [3.748, 9.599, 8.232], [6.084, 3.448, 5.717], [0.448, 1.823, 7.418], [7.676, 6.71, 10.307], [5.293, 7.285, 6.773], [8.044, 2.834, 8.031], [6.521, 9.906, 2.968], [10.162, 9.488, 6.007], [2.582, 6.355, 1.97], [4.21, 3.959, 1.799], [8.224, 7.823, 7.579], [2.833, 9.395, 0.69], [6.829, 3.872, 0.41], [4.297, 5.536, 4.562], [1.819, 0.883, 5.065], [10.275, 7.019, 1.43], [2.836, 1.308, 2.891]], "Y": [[3.904, 8.791, 3.851], [0.889, 7.43, 8.423]]}}, "run_times": ["a learned potential's quench at 7 K/ps in LAMMPS, 4 melts to a run, 4 runs (401 atoms): 2,824 to 4,465 s each on 4 vCPUs (AMD EPYC, Intel Xeon).", "a learned potential's quench of 6 small cells in LAMMPS (81 atoms): 265 s on 4 vCPUs (AMD EPYC).", "r²SCAN relaxation, 6 runs (78 to 81 atoms): 20 to 216 s each on 16 vCPUs (AMD EPYC, Intel Xeon).", "r²SCAN single point, 6 runs (78 to 81 atoms): 8 to 12 s each on 16 vCPUs (Intel Xeon).", "HSE06 single point, 6 runs (78 to 81 atoms): 22 to 42 s each on 16 vCPUs (AMD EPYC, Intel Xeon)."]}